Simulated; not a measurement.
{"formula": "CmSI", "space_group": "R-3m", "property": "magnetic ordering temperature, exchange couplings and magnons", "method": {"name": "r²SCAN+rVV10 fit to collinear orders' energies, with a classical Monte Carlo", "program": "The DFT code and UppASD 6.0.2", "known_error": "Our tests had too few crystals with such spins to give its error."}, "notes": ["These values belong to the calculated collinear order, which may well not be the real one, and another order would have others.", "The couplings are from the energies of collinear orders, with the relaxed crystal held. 16 runs were made, in cells of up to 24 atoms. The k-meshes have 15 to 50 points.", "The Curie–Weiss temperature is much rougher than an ordering temperature, and can have the wrong sign where couplings compete.", "With the same couplings, quantum spins S would have mean-field and Curie–Weiss temperatures (S + 1)/S times as large as these classical ones.", "The remaining notes are on the crystal's structure and ground state.", "Nearly all the compounds of Cm from which the hull is built are copies of like elements' compounds, so a missing competing phase is likelier than usual.", "The gap in r²SCAN+rVV10 is typically 20 to 30% too narrow, by our tests.", "With spin–orbit coupling a gap in r²SCAN+rVV10 is usually too narrow, so it needn't be nearer the real one than the gap without.", "r²SCAN+rVV10 can choose the wrong magnetic order, or give one to a crystal that really has none."], "caution": "Some of these results are doubtful; see the notes after them.", "values": {"neel_temperature_K": null}, "structure": {"cell": {"a": 4.546, "c": 32.693}, "sites": [["Cm", "6c", 0, 0, 0.1118], ["S", "6c", 0, 0, 0.1981], ["I", "6c", 0, 0, 0.3841]], "relaxed_in": "r²SCAN+rVV10", "starting_structure": "a guess, made by putting other elements into another crystal's structure, with its cell estimated from like compounds, by learned potentials and a fit to DFT's volumes"}, "ground_state": {"method": "r²SCAN+rVV10", "program": "dft", "energy_above_hull_meV_per_atom": 0, "magnetic_order": "antiferromagnetic"}, "notes_on_the_results": {"notes": ["Because of the f moments of Cm, none of the figures below is given as a value.", "They are fitted to E = −Σ J e·e over pairs of unit vectors, so a positive J favours parallel spins. There are 7 couplings, out to 8.6 Å, which take in those of longer bonds. Of the couplings, 3 are too small to tell from none, and taken as none. The fit misses the energies by 0.01 meV per spin, where those energies span 5.3 meV per spin. The spins are Cm 7.0 μB, by the orders' net moments. Spin–orbit coupling is left out, and the functional describes the f moments of Cm badly, so what follows may be far from the truth. One of the orders lies 0.12 meV per spin below the calculated order.", "The chief couplings in meV, each with the first atom's number of such neighbours and how their spins lie: Cm–Cm −0.42 (3 at 4.45 Å, 33% opposed), −1.08 (6 at 4.55 Å, 67% opposed), −0.15 (3 at 6.36 Å, opposed), −0.01 (6 at 8.61 Å, 67% opposed).", "All of one atom's couplings add up to: Cm +2.20 meV. In such a sum each counts as positive where it favours this order. In the model, parallel spins lie 5.2 meV per spin above this order, with the structure held.", "Cooled in UppASD, the model ends in a spiral or canted state, 0.53 meV per spin below this order. That gain is 32.5% of the cooled state's energy. In that state the Cm–Cm pairs at 4.55 Å that are parallel in this order have a mean cosine of −0.50, and the Cm–Cm pairs at 4.55 Å that are opposed in this order have a mean cosine of −0.50.", "In a classical Monte Carlo (UppASD) the cooled state orders at 4.1 K, against 13 K in mean field. That state isn't the collinear order that was calculated. In two directions or three the order has next to no stiffness against a slow twist, since its couplings are weak there, or cancel. The Monte Carlo's figure then rests on what little holds the order together, and on the shape of the sample that was simulated, so it isn't given as a value. Whether and where the real crystal orders would also depend on quantum fluctuations and on the anisotropy, which is left out. The Curie–Weiss temperature is −32 K for these classical spins."]}, "run_times": {"this_property": ["r²SCAN+rVV10 single point, 11 runs (spin-polarised): from 57 s (6 atoms, 50 k-points) to 2.5 min (12 atoms, 30 k-points) on 4 vCPUs (Intel Xeon), summing to 19 min.", "r²SCAN+rVV10 single point, 5 runs (24 atoms, spin-polarised): from 68 s (15 k-points) to 2.3 min (18 k-points) on 16 vCPUs (Intel Xeon), summing to 8.1 min.", "UppASD, classical Heisenberg Monte Carlo temperature scan with the model's ground state (4 spins and 36 couplings per cell, supercells of some thousands of spins): 59 s on 16 vCPUs (AMD EPYC).", "Together these used 3.7 vCPU-hours."]}}